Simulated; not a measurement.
{"formula": "La8Sn5P", "space_group": "I-4", "property": "magnetic ground state among collinear orders", "method": {"name": "r²SCAN", "program": "dft", "known_error": "On metals with no moment on V to Ni or in an f shell in our tests, it told rightly whether a magnet has a net moment or is an antiferromagnet in 4 of 7, gave moments to 7 of 18 that have no magnetic order, and made weak magnets' moments several times too large. Its competing phases and elements may have used any of our builds. Put on one zero, their energies agreed within 0.13 meV per atom in nine of ten, but about one magnetic run in fifty ended in another state."}, "notes": ["The values leave out spin–orbit coupling."], "structure": {"cell": {"a": 9.693, "c": 9.766}, "sites": [["La", "8g", 0.0704, 0.3213, 0.9455], ["La", "8g", 0.0678, 0.1953, 0.3017], ["Sn", "2a", 0, 0, 0], ["Sn", "8g", 0.1231, 0.2486, 0.6255], ["P", "2c", 0, 0.5, 0.25]], "relaxed_in": "r²SCAN", "starting_structure": "a guess, made by putting other elements into a known structure and scaling its cell"}, "values": {"magnetic_order": "none", "kind_of_order_is_decided_in_this_method": true, "net_moment_μB_per_formula_unit": 0.0}, "ground_state": {"method": "r²SCAN", "program": "dft", "energy_above_hull_meV_per_atom": 40}, "notes_on_the_results": {"notes": ["No lower state came from starting with parallel spins."]}}